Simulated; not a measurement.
{"formula": "Mg3RhIn", "space_group": "Cmcm", "property": "plasma frequency and Fermi velocity", "method": {"name": "r²SCAN", "program": "The DFT code and BoltzTraP2 26.3.1", "known_error": "In our tests on 28 metals, its plasma frequencies missed the measured ones by 13% in the median and were mostly too high, most of all in the magnets Fe and FeSn, at 1.7 and 2.6 times the measured."}, "notes": ["BoltzTraP2 interpolated the bands from 535 irreducible k-points. The sums over the Fermi surface are at 300 K, without spin–orbit coupling. The plasma frequency is Drude's, unscreened. All electrons are taken to have one mean free path λ, which isn't calculated. Correlations that make electrons heavier are left out."], "structure": {"cell": {"a": 4.441, "b": 9.87, "c": 8.891}, "sites": [["Mg", "4c", 0, 0.4204, 0.25], ["Mg", "8f", 0, 0.2987, 0.5893], ["Rh", "4c", 0, 0.145, 0.25], ["In", "4a", 0, 0, 0]], "relaxed_in": "r²SCAN", "starting_structure": "a guess, made by putting other elements into another crystal's structure, and relaxing or resizing it with learned potentials"}, "values": {"plasma_frequency_eV": 4.34, "rms_fermi_velocity_1e5_m_per_s": 6.66, "resistivity_times_mean_free_path_1e-16_ohm_m2": 18.7, "lowest_plasma_frequency_eV": 3.42, "highest_plasma_frequency_eV": 5.52, "resistivity_times_mean_free_path_along_best_axis_1e-16_ohm_m2": 12.8, "resistivity_times_mean_free_path_along_worst_axis_1e-16_ohm_m2": 25.6}, "ground_state": {"method": "r²SCAN", "program": "dft", "energy_above_hull_meV_per_atom": 0, "magnetic_order": "none"}, "notes_on_the_results": {"notes": ["The plasma frequency is 5.52 eV along a, 3.79 along c and 3.42 along b, with a root mean square of 4.34. On their own k-mesh, these sums have 0.32 states per eV and atom at the Fermi level.", "The resistivity times λ is 12.8 × 10⁻¹⁶ Ω m² along a, 23.3 along c and 25.6 along b, with a harmonic mean of 18.7."]}, "run_times": {"this_property": ["r²SCAN single point with band energies, 5 runs (10 atoms, 240 k-points): from 8 s (bands at 88 k-points) to 16 s (bands at 535 k-points) on 16 vCPUs (AMD EPYC), summing to 66 s.", "BoltzTraP2, band interpolation and Boltzmann transport, 3 runs (10 atoms, 5 bands): from 4 s (88 irreducible k-points) to 6 s (535 irreducible k-points) on 4 vCPUs (Intel Xeon), summing to 15 s.", "Together these used 19 vCPU-minutes."]}}